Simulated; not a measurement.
{"formula": "Mg6Ir11B5", "space_group": "Pmm2", "property": "plasma frequency and Fermi velocity", "method": {"name": "r²SCAN", "program": "The DFT code and BoltzTraP2 26.3.1", "known_error": "In our tests on 28 metals, its plasma frequencies missed the measured ones by 13% in the median and were mostly too high, most of all in the magnets Fe and FeSn, at 1.7 and 2.6 times the measured."}, "notes": ["BoltzTraP2 interpolated the bands from 864 irreducible k-points. The sums over the Fermi surface are at 300 K, without spin–orbit coupling. The plasma frequency is Drude's, unscreened. All electrons are taken to have one mean free path λ, which isn't calculated. Correlations that make electrons heavier are left out."], "structure": {"cell": {"a": 2.911, "b": 11.421, "c": 8.58}, "sites": [["Mg", "1a", 0, 0, 0], ["Mg", "1a", 0, 0, 0.3084], ["Mg", "1a", 0, 0, 0.6505], ["Mg", "1b", 0, 0.5, 0.1561], ["Mg", "2g", 0, 0.2994, 0.6513], ["Ir", "1d", 0.5, 0.5, 0.645], ["Ir", "2h", 0.5, 0.1463, 0.8276], ["Ir", "2h", 0.5, 0.1485, 0.4771], ["Ir", "2h", 0.5, 0.1915, 0.1542], ["Ir", "2h", 0.5, 0.3774, 0.9296], ["Ir", "2h", 0.5, 0.3822, 0.3817], ["B", "1b", 0, 0.5, 0.8243], ["B", "2g", 0, 0.2325, 0.9706], ["B", "2g", 0, 0.2474, 0.341]], "relaxed_in": "r²SCAN", "starting_structure": "a guess, made by putting other elements into another crystal's structure, and relaxing or resizing it with learned potentials"}, "values": {"plasma_frequency_eV": 4.49, "rms_fermi_velocity_1e5_m_per_s": 6.18, "resistivity_times_mean_free_path_1e-16_ohm_m2": 16.0, "lowest_plasma_frequency_eV": 2.74, "highest_plasma_frequency_eV": 6.24, "resistivity_times_mean_free_path_along_best_axis_1e-16_ohm_m2": 8.91, "resistivity_times_mean_free_path_along_worst_axis_1e-16_ohm_m2": 37.2}, "ground_state": {"method": "r²SCAN", "program": "dft", "energy_above_hull_meV_per_atom": 3, "magnetic_order": "none"}, "notes_on_the_results": {"notes": ["The plasma frequency is 6.24 eV along a, 3.75 along b and 2.74 along c, with a root mean square of 4.49. On their own k-mesh, these sums have 0.26 states per eV and atom at the Fermi level.", "The resistivity times λ is 8.91 × 10⁻¹⁶ Ω m² along a, 20.5 along b and 37.2 along c, with a harmonic mean of 16.0."]}, "run_times": {"this_property": ["r²SCAN single point with band energies, 8 runs (22 atoms, 168 k-points): from 37 s (bands at 60 k-points) to 2.7 min (bands at 320 k-points) on 16 vCPUs (Intel Xeon), summing to 14 min.", "BoltzTraP2, band interpolation and Boltzmann transport, 4 runs (22 atoms): from 4 s (11 bands, 60 irreducible k-points) to 10 s (12 bands, 864 irreducible k-points) on 4 vCPUs (AMD EPYC), summing to 27 s.", "Together these used 3.8 vCPU-hours."]}}